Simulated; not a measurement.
{"material": "Immm Ti₃B₄(001) on P6₃/mmc BaNiO₃(10-10)", "family": "metals on semiconductors and insulators", "design": {"substrate": "BaNiO3", "film": "Ti3B4", "fit": 1}, "method": "Our DFT code. r²SCAN+rVV10 with PAW at 480 eV and a dipole correction, on two stoichiometric slabs that meet at one interface, in vacuum. A metal's slab is about 12 Å thick, and another's about 18 to 22 Å, or less in the densest crystals. The learned potential PET-MAD, with D3, thins the strained film, relaxes each slab's far face, and searches the placings of a few stored endings. It moves a magnetic metal, and some other magnets, only as a whole, and those thin as a usual metal does. For up to three pairs of endings, DFT then relaxes up to 6 Å on each side of the interface, with the rest of the film rigid, and the same atoms of each slab alone. The values are those of the pair with the highest work of separation less the cost of its two cuts, which is the potential's less what the bare slabs gain in DFT. Band edges are the unstrained bulk crystals' in HSE06, plus spin–orbit shifts from r²SCAN in VASP where an element is as heavy as Cu (in a magnet, only with Se, Br, Te or I). They are lined up by the atoms' potentials in each slab's middle, and followed to the interface along any field there. Where a metal's carriers enter r²SCAN's own bands, they are read just behind the relaxed atoms. The crystals were relaxed once beforehand in VASP's r²SCAN+rVV10, and PET-MAD ranked their faces.", "check_against_measurements": {"summary": "The barriers were compared with published measurements on 249 pairs, whatever face was measured and with a pair's two barriers related by its measured gap, and were 0.45 eV off for electrons and 0.53 for holes (root mean square), with the largest misses on wide gaps. Their differences between two substrates under one metal beat predicting none, though for electrons only narrowly without the gaps of over 5 eV, but those between two metals on one substrate didn't: they were 0.44 eV off against 0.38, though 70% of those measured at 0.2 eV or more had the right sign. The works were compared with those of 62 pairs, mostly from liquid drops on ceramics or glass and then raised by 28% (the median by which the solid metals' calculated surface energies exceed their liquids' measured surface tensions), and were 0.76 J/m² too high on average, most of all on nitrides, SiC and diamond, and their differences were worse than predicting none (1.04 against 0.54 J/m²). The dipole is unchecked. Where two metals' barriers were calculated to differ by 0.65 eV or more, the measured difference was typically a third of that, so a ranking of metals is the calculation's, and may not hold in real contacts. The 25 electron barriers that were calculated at 0.6 eV or less, with 1.5 eV or more for holes, were 0.5 eV too low on average. About a fifth of the library was added after this comparison: most of its magnets, ordered alloys and semimetals, every crystal of over 24 atoms, and those with Pr, Nd or a noble gas. Eleven electron barriers with those metals, seven of them Cr's, were then 0.77 eV off, or 0.43 without Cr on BN, which was 2.2 eV too low. Three more were stopped unfinished.", "properties": {"electron barrier": {"bar": "missed, with an error in a change of substrate of 0.63 eV, against a bar of 0.40 and 1.31 for predicting no change", "least_change_taken_as_resolved": "0.65 eV"}, "hole barrier": {"bar": "missed, with an error in a change of substrate of 0.80 eV, against a bar of 0.40 and 1.71 for predicting no change", "least_change_taken_as_resolved": "0.8 eV"}}, "failed": {"a barrier's change between two metals on one substrate": "an error of 0.44 eV, against a bar of 0.40 and 0.38 for predicting no change", "work of separation": "an error in a change of 1.04 J/m², against a bar of 0.45 and 0.54 for predicting no change"}}, "known_limit": "Against measurements of liquid metals on crystals with a gap, this method's works of separation did worse than predicting no change. They are those of ideal, clean faces, and can be many times the measured ones, above all on diamond, SiC and nitrides.", "no_result": "In the learned potential PET-MAD the two crystals' atoms mix at once, so the search found no abrupt interface.", "run_times": ["r²SCAN+rVV10 potentials and edges of a bulk crystal in our DFT code (10 atoms): 5 s on 16 vCPUs (AMD EPYC).", "HSE06 band edges of a bulk crystal in our DFT code (10 atoms): 9 s on 16 vCPUs (AMD EPYC)."]}